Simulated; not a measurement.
{"formula": "Hf6Ge2B", "space_group": "P-62m", "property": "orbital make-up of the electronic states", "method": {"name": "r²SCAN, with Löwdin's projections of the states", "program": "our DFT code", "known_error": "In our tests on 61 crystals, our DFT code and VASP agreed within 0.05 eV on a centre and 1 point on a share nine times in ten, but another choice of orbitals often changes a share by 10 to 60% of itself, and typically moves a centre by 0.1 eV, or by 0.3 for an early metal's d and 0.7 for a metal's p."}, "notes": ["Our DFT code projects the states on free atoms' orbitals, made orthogonal by Löwdin's method, and our own script averages over energy, so counts and shares are approximate.", "A shell's centre is the mean energy of the middle 80% of its filled states, over all its element's atoms, and its marks are the means around their 10% and 90% points. Its count includes its share of the bonds, so a formally empty shell has one too.", "Energies are from the Fermi level, and states are counted down to −17 eV. A shell may have gaps between its marks, so its centre is a mean and needn't be a level. Weight in a distant band can pull a mark far out, and the centre too.", "Densities of states are of both spins, and are converged to about 5%, except beside narrow peaks and in dips. Those at the Fermi level are averaged over about 0.1 eV, so beside a steep edge they take in its tail.", "The rest of the states lies in shells that aren't named, such as most elements' outer s, or in no orbital, as between the atoms. Most metals' empty p shells aren't projected on, so their neighbours' counts and shares take in part of that weight.", "These states are calculated without spin–orbit coupling, which would split Hf 5d."], "values": {"filled_shells": {"Hf 5d": {"electrons_per_atom": 3.0, "centre_eV": -1.74, "lower_mark_eV": -5.6, "upper_mark_eV": -0.3}, "Ge 4s": {"electrons_per_atom": 1.3, "centre_eV": -9.01, "lower_mark_eV": -10.0, "upper_mark_eV": -5.9}, "Ge 4p": {"electrons_per_atom": 3.1, "centre_eV": -2.9, "lower_mark_eV": -4.9, "upper_mark_eV": -1.0}, "B 2p": {"electrons_per_atom": 2.6, "centre_eV": -2.45, "lower_mark_eV": -4.5, "upper_mark_eV": -0.9}}, "states_at_the_fermi_level_per_eV_per_atom": 0.41, "mean_states_per_eV_per_atom_in_ranges_from_the_fermi_level": {"−1.5 to 0 eV": 0.89, "−0.3 to 0 eV": 0.66, "0 to 0.3 eV": 0.34, "0 to 1.5 eV": 0.43}, "shares_at_the_fermi_level_percent": {"Hf 5d": 87, "Ge 4p": 6, "B 2p": 2, "the rest": 5}, "states_at_the_fermi_level_per_eV_per_atom_of_its_element": {"Hf 5d": 0.53, "Ge 4s": 0.005, "Ge 4p": 0.1, "B 2p": 0.069}}, "structure": {"cell": {"a": 7.279, "c": 3.57}, "sites": [["Hf", "3f", 0.2379, 0, 0], ["Hf", "3g", 0.597, 0, 0.5], ["Ge", "2c", "1/3", "2/3", 0], ["B", "1b", 0, 0, 0.5]], "relaxed_in": "r²SCAN", "starting_structure": "a guess, made by putting other elements into another crystal's structure, and relaxing or resizing it with learned potentials"}, "ground_state": {"method": "r²SCAN", "program": "our DFT code", "energy_above_hull_meV_per_atom": 24, "magnetic_order": "none"}, "notes_on_the_results": {"notes": ["Within 1.5 eV of the Fermi level the density of states, per eV and atom and averaged over about 0.1 eV, is highest (1.47) at −0.50 eV. It stays above half of that from −1.18 to −0.18 eV. Within 1.5 eV of the Fermi level it is lowest (0.20) at −1.45 eV."]}, "run_times": {"this_property": ["Our DFT code, r²SCAN single point with density of states (9 atoms, 360 k-points, 2,178-point k-mesh for the density of states): 50 s on 16 vCPUs (Intel Xeon)."]}}